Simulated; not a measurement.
{"material": "amorphous Si₉₂Sc₈ oxynitride with 36% N", "family": "silicate, aluminate and oxynitride glasses", "design": {"Al": 0, "Mg": 0, "Sr": 0, "La": 0, "Y": 0, "Sc": 8, "Ta": 0, "Ti": 0, "nitrogen": 36}, "nominal_atomic_percent": {"Si": 34.57, "Sc": 3.01, "O": 39.95, "N": 22.47}, "method": "One small cell of this glass, which a learned potential quenched from the melt. r²SCAN in the DFT code relaxed the atoms without spin, in a cell whose volume the potential had set, and HSE06 was run on the result. A gap lies between a cell's highest filled and lowest empty levels at Γ, so tail and defect states count. The formation energy is from the elements' crystals and O₂ and N₂ molecules, with no correction. The quench is many orders of magnitude faster than any real melt's, and the glass has no hydrogen or pores, so a deposited film may be denser or lighter. This composition may crystallise, unmix or lose nitrogen when it is really melted.", "check_against_measurements": "None of these values has been checked against measurements.", "atoms_in_the_cell": {"N": 18, "O": 32, "Sc": 2, "Si": 28}, "shows_crystalline_order": false, "formation_energy_ev_per_atom": -2.196, "r2scan_gap_ev": 4.158, "hse06_gap_ev": 5.419, "relaxation": {"converged": true, "steps": 5, "energy_change_ev": -0.104, "largest_force_left_ev_per_angstrom": 0.058}, "structure_from_the_learned_potential": {"cubic_cell_side_angstrom": 10.1, "positions_angstrom": {"N": [[7.072, 9.271, 3.91], [0.178, 2.76, 5.887], [5.313, 8.843, 9.469], [8.248, 6.653, 3.942], [3.03, 1.718, 2.471], [0.698, 6.694, 2.407], [9.689, 0.736, 9.285], [6.532, 3.507, 1.412], [9.966, 8.858, 4.139], [1.972, 3.262, 4.345], [4.531, 9.358, 2.716], [8.397, 5.748, 1.3], [3.322, 7.129, 1.38], [1.31, 9.489, 1.707], [5.711, 1.735, 3.439], [3.042, 4.315, 8.494], [9.343, 4.441, 3.824], [8.597, 3.048, 0.207]], "O": [[7.266, 5.007, 9.036], [6.686, 4.29, 4.12], [6.359, 7.605, 1.73], [8.059, 1.57, 4.79], [4.887, 7.229, 3.776], [8.733, 8.34, 2.026], [7.871, 5.089, 6.309], [0.859, 3.257, 9.094], [3.146, 6.402, 6.766], [4.371, 3.983, 3.12], [9.622, 0.176, 6.412], [7.896, 1.101, 2.157], [4.49, 6.432, 9.101], [0.759, 5.731, 7.747], [2.274, 0.91, 9.997], [5.057, 1.071, 0.949], [5.37, 4.911, 7.174], [2.232, 4.48, 1.966], [0.616, 2.083, 1.4], [2.332, 8.095, 3.812], [6.684, 7.108, 7.533], [1.313, 5.758, 0.015], [7.424, 9.555, 7.907], [7.899, 7.828, 9.689], [4.775, 1.347, 8.471], [7.035, 1.038, 9.76], [1.651, 0.429, 5.035], [2.606, 8.322, 9.128], [1.095, 8.105, 6.449], [2.748, 1.944, 6.714], [1.038, 5.625, 5.287], [8.074, 1.941, 7.412]], "Sc": [[3.039, 2.243, 8.563], [1.062, 9.336, 9.728]], "Si": [[4.528, 0.917, 2.484], [1.735, 2.001, 5.508], [10.04, 2.251, 10.016], [3.916, 7.74, 9.862], [5.382, 0.458, 9.611], [0.595, 9.394, 5.56], [0.571, 4.111, 4.84], [8.2, 0.745, 8.511], [5.875, 8.358, 3.105], [9.353, 5.827, 2.768], [7.828, 7.354, 1.11], [2.893, 3.38, 2.954], [1.533, 6.524, 6.542], [1.821, 0.992, 1.516], [7.943, 5.132, 4.676], [9.002, 1.684, 6.093], [6.846, 5.481, 7.529], [7.191, 0.889, 3.637], [6.747, 8.274, 8.625], [5.872, 3.45, 3.02], [8.472, 8.306, 3.687], [7.424, 2.094, 0.978], [3.633, 7.903, 2.908], [7.682, 4.471, 0.424], [1.961, 6.005, 1.465], [4.009, 5.499, 7.845], [1.478, 4.769, 8.857], [0.967, 8.357, 2.91]]}}, "structure_relaxed_by_dft": {"cubic_cell_side_angstrom": 10.1, "positions_angstrom": {"N": [[7.077, 9.278, 3.919], [0.178, 2.761, 5.908], [5.325, 8.829, 9.507], [8.232, 6.662, 3.926], [3.03, 1.728, 2.436], [0.705, 6.673, 2.419], [9.685, 0.74, 9.281], [6.532, 3.508, 1.429], [9.979, 8.852, 4.118], [1.971, 3.251, 4.356], [4.524, 9.365, 2.721], [8.389, 5.741, 1.317], [3.314, 7.119, 1.389], [1.312, 9.487, 1.67], [5.7, 1.746, 3.449], [3.038, 4.323, 8.489], [9.332, 4.443, 3.835], [8.59, 3.04, 0.219]], "O": [[7.254, 5.003, 9.045], [6.662, 4.322, 4.121], [6.382, 7.623, 1.764], [8.067, 1.592, 4.784], [4.888, 7.227, 3.774], [8.773, 8.335, 2.009], [7.86, 5.109, 6.314], [0.842, 3.266, 9.067], [3.144, 6.42, 6.78], [4.354, 4.01, 3.121], [9.618, 0.164, 6.389], [7.89, 1.105, 2.176], [4.519, 6.421, 9.102], [0.757, 5.749, 7.748], [2.293, 0.902, 9.981], [5.068, 1.083, 0.951], [5.368, 4.914, 7.171], [2.202, 4.46, 1.969], [0.626, 2.091, 1.376], [2.329, 8.094, 3.798], [6.689, 7.111, 7.533], [1.294, 5.754, 0.022], [7.428, 9.551, 7.929], [7.903, 7.798, 9.695], [4.795, 1.319, 8.454], [7.031, 1.041, 9.762], [1.641, 0.438, 5.024], [2.631, 8.299, 9.14], [1.094, 8.108, 6.442], [2.728, 1.932, 6.728], [1.054, 5.614, 5.286], [8.059, 1.92, 7.398]], "Sc": [[3.078, 2.259, 8.544], [1.108, 9.349, 9.69]], "Si": [[4.526, 0.922, 2.479], [1.727, 2.0, 5.52], [10.04, 2.262, 9.995], [3.934, 7.718, 9.867], [5.383, 0.45, 9.611], [0.606, 9.389, 5.539], [0.565, 4.103, 4.846], [8.197, 0.753, 8.518], [5.864, 8.375, 3.126], [9.349, 5.826, 2.784], [7.835, 7.351, 1.122], [2.881, 3.376, 2.96], [1.539, 6.52, 6.538], [1.819, 0.992, 1.487], [7.93, 5.141, 4.681], [9.004, 1.677, 6.096], [6.833, 5.486, 7.541], [7.18, 0.899, 3.651], [6.743, 8.268, 8.646], [5.85, 3.461, 3.029], [8.475, 8.319, 3.666], [7.414, 2.087, 0.99], [3.637, 7.898, 2.909], [7.684, 4.461, 0.436], [1.966, 5.984, 1.463], [4.007, 5.505, 7.842], [1.473, 4.775, 8.848], [0.969, 8.349, 2.877]]}}, "run_times": ["a learned potential's quench at 7 K/ps in LAMMPS, 4 melts to a run, 4 runs (399 to 402 atoms): 4,340 to 5,658 s each on 4 vCPUs (AMD EPYC).", "a learned potential's quench of 6 small cells in LAMMPS (80 atoms): 275 s on 4 vCPUs (AMD EPYC).", "r²SCAN relaxation, 6 runs (77 to 82 atoms): 17 to 62 s each on 16 vCPUs (AMD EPYC, Intel Xeon).", "r²SCAN single point, 6 runs (77 to 82 atoms): 5 to 33 s each on 16 vCPUs (AMD EPYC, Intel Xeon).", "HSE06 single point, 6 runs (77 to 82 atoms): 10 to 36 s each on 16 vCPUs (AMD EPYC, Intel Xeon)."]}